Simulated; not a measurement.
{"series": "Adsorption of In(acac)3 on bixbyite In₂O₃(111)", "what_changes": "how the surface is ended", "about": "These values are gathered from the members' own records, and the series may have further members that aren't given here. A pair of members is compared in the methods that have both. The methods disagree on it if two put it in opposite orders, each by more than any stated margin, and it's otherwise too close to tell if one is within that margin. Signs are counted likewise. A percentage is null where the mean size is within the margin. Agreement between methods doesn't show that they're right.", "quantities": [{"quantity": "adsorption energy, in eV", "methods_and_checks": ["Plane-wave PAW DFT, with one adsorbate in a periodic slab's cell. A learned potential proposed the poses, r²SCAN+rVV10 relaxed the best, and the other functionals took its lowest structure, which they relaxed again on metals and left as it was elsewhere, so another form may be lower in them. Each value is for the lowest structure found in which the adsorbate stays whole, counted from the clean slab and the free adsorbate, and is negative for binding. A member that reacted in every start, or in effect in its lowest structure, is missing. Reactions weren't searched for and no barrier was calculated, so a member with no remark on a lower product may be only metastable too. Members can also differ in their cell, as each one's coverage shows, and unlike surfaces in their slab's thickness and in how fully they're ended."], "members": [{"member": "bare bixbyite In₂O₃(111)", "note": "0.6 per nm²; In bonded to the surface's O at 2.12 Å, with 1 In–O bond much stretched; its class is unchecked against measurements; its own record has a doubt", "r²SCAN+rVV10": -3.31, "rev-vdW-DF2": -2.54, "RPBE-D3": -2.3, "HSE06-D3": -3.33, "ωB97M-V": -3.51}, {"member": "fluorinated bixbyite In₂O₃(111), with 10.1 F per nm²", "note": "0.6 per nm²; O bonded to the surface's In at 2.14 Å, with 1 In–O bond much stretched; its class is unchecked against measurements; its own record has a doubt", "r²SCAN+rVV10": -2.56, "rev-vdW-DF2": -1.85, "RPBE-D3": -1.34, "HSE06-D3": -2.36, "ωB97M-V": -2.62}, {"member": "hydroxylated bixbyite In₂O₃(111), with 3.4 bridging OH per nm²", "note": "0.6 per nm²; In bonded to the surface's O at 2.08 Å, hydrogen-bonded, with 1 In–O bond much stretched, with 1 In–O bond of the slab opened; its class is unchecked against measurements; its own record has a doubt", "r²SCAN+rVV10": -2.46, "rev-vdW-DF2": -1.68, "RPBE-D3": -1.3, "HSE06-D3": -2.68, "ωB97M-V": -2.71}], "agreement": {"margin": 0.05, "all methods": {"on_each_member's_sign": {"agree": 3, "disagree": 0}, "on_each_pair's_order": {"agree": 2, "disagree": 1}}, "rev-vdW-DF2 against r²SCAN+rVV10": {"on_each_member's_sign": {"agree": 3, "disagree": 0}, "on_each_pair's_order": {"agree": 3, "disagree": 0}, "mean_difference": 0.753, "mean_absolute_difference_as_percent_of_the_mean_size": 27.1, "mean_absolute_difference_in_changes_between_members_as_percent_of_their_mean_size": 8.2}, "RPBE-D3 against r²SCAN+rVV10": {"on_each_member's_sign": {"agree": 3, "disagree": 0}, "on_each_pair's_order": {"agree": 2, "disagree": 0, "too_close_to_tell": 1}, "mean_difference": 1.13, "mean_absolute_difference_as_percent_of_the_mean_size": 40.7, "mean_absolute_difference_in_changes_between_members_as_percent_of_their_mean_size": 24.7}, "HSE06-D3 against r²SCAN+rVV10": {"on_each_member's_sign": {"agree": 3, "disagree": 0}, "on_each_pair's_order": {"agree": 2, "disagree": 1}, "mean_difference": -0.0133, "mean_absolute_difference_as_percent_of_the_mean_size": 5.3, "mean_absolute_difference_in_changes_between_members_as_percent_of_their_mean_size": 49.4}, "ωB97M-V against r²SCAN+rVV10": {"on_each_member's_sign": {"agree": 3, "disagree": 0}, "on_each_pair's_order": {"agree": 2, "disagree": 1}, "mean_difference": -0.17, "mean_absolute_difference_as_percent_of_the_mean_size": 6.1, "mean_absolute_difference_in_changes_between_members_as_percent_of_their_mean_size": 22.4}}}]}